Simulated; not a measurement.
{"formula": "La5In3O", "space_group": "I4/mcm", "property": "orbital make-up of the electronic states", "method": {"name": "r²SCAN, with Löwdin's projections of the states", "program": "our DFT code", "known_error": "In our tests on 61 crystals, our DFT code and VASP agreed within 0.05 eV on a centre and 1 point on a share nine times in ten, but another choice of orbitals often changes a share by 10 to 60% of itself, and typically moves a centre by 0.1 eV, or by 0.3 for an early metal's d and 0.7 for a metal's p."}, "notes": ["Our DFT code projects the states on free atoms' orbitals, made orthogonal by Löwdin's method, and our own script averages over energy, so counts and shares are approximate.", "A shell's centre is the mean energy of the middle 80% of its filled states, over all its element's atoms, and its marks are the means around their 10% and 90% points. Its count includes its share of the bonds, so a formally empty shell has one too.", "What a shell has below the lowest energy that is counted, as in the 2s bands of N, O and F, is left out, so its count can be short.", "Energies are from the Fermi level, and states are counted down to −12 eV, or −17 for In 5s. A shell may have gaps between its marks, so its centre is a mean and needn't be a level. Weight in a distant band can pull a mark far out, and the centre too.", "Densities of states are of both spins, and are converged to about 5%, except beside narrow peaks and in dips. Those at the Fermi level are averaged over about 0.1 eV, so beside a steep edge they take in its tail.", "The rest of the states lies in shells that aren't named, such as most elements' outer s, or in no orbital, as between the atoms. Most metals' empty p shells aren't projected on, so their neighbours' counts and shares take in part of that weight.", "The d shell of La is wide enough to take in part of the neighbours' states, so its weight in the filled states and at the Fermi level can be too high.", "The f shell of La is empty in the free atom, so its count is mixed in from other states, and its weight in the filled states and at the Fermi level depends much on the projection.", "These states are calculated without spin–orbit coupling, which would split In 5p."], "structure": {"cell": {"a": 8.604, "c": 15.01}, "sites": [["La", "4c", 0, 0, 0], ["La", "16l", 0.1581, 0.6581, 0.1557], ["In", "4a", 0, 0, 0.25], ["In", "8h", 0.3761, 0.8761, 0], ["O", "4b", 0, 0.5, 0.25]], "relaxed_in": "r²SCAN", "starting_structure": "a guess, made by putting other elements into another crystal's structure, and relaxing or resizing it with learned potentials"}, "values": {"filled_shells": {"La 5d": {"electrons_per_atom": 1.8, "centre_eV": -1.78, "lower_mark_eV": -5.3, "upper_mark_eV": -0.3}, "La 4f": {"electrons_per_atom": 0.1, "centre_eV": -1.64, "lower_mark_eV": -5.2, "upper_mark_eV": -0.2}, "In 5s": {"electrons_per_atom": 1.2, "centre_eV": -5.2, "lower_mark_eV": -6.2, "upper_mark_eV": -3.8}, "In 5p": {"electrons_per_atom": 2.3, "centre_eV": -1.14, "lower_mark_eV": -2.6, "upper_mark_eV": -0.3}, "O 2p": {"electrons_per_atom": 4.6, "centre_eV": -5.2, "lower_mark_eV": -5.4, "upper_mark_eV": -4.8}}, "states_at_the_fermi_level_per_eV_per_atom": 0.5, "mean_states_per_eV_per_atom_in_ranges_from_the_fermi_level": {"−1.5 to 0 eV": 0.87, "−0.3 to 0 eV": 0.58, "0 to 0.3 eV": 1.01, "0 to 1.5 eV": 1.15}, "shares_at_the_fermi_level_percent": {"La 5d": 66, "In 5p": 22, "La 4f": 6, "In 5s": 1, "the rest": 5}, "states_at_the_fermi_level_per_eV_per_atom_of_its_element": {"La 5d": 0.6, "La 4f": 0.056, "In 5s": 0.013, "In 5p": 0.33, "O 2p": 0.021}}, "ground_state": {"method": "r²SCAN", "program": "our DFT code", "energy_above_hull_meV_per_atom": 12, "magnetic_order": "none"}, "notes_on_the_results": {"notes": ["Within 1.5 eV of the Fermi level the density of states, per eV and atom and averaged over about 0.1 eV, is highest (2.40) at the upper end of that range. Within 1.5 eV of the Fermi level it is lowest (0.45) at −0.10 eV."]}, "run_times": {"this_property": ["Our DFT code, r²SCAN single point with density of states (18 atoms, 5×5×5 k-mesh, 9×9×9 k-mesh for the density of states): 60 s on 16 vCPUs (AMD EPYC)."]}}